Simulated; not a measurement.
{"series": "Single impacts of He at 25 eV on Si(100), along the normal, aimed at point 1 of an evenly scattered sequence", "what_changes": "the surface's ending or coverage, and with it the atoms at the aim", "about": "These values are gathered from the members' own records, and the series may have further members that aren't given here. A pair of members is compared in the methods that have both. The methods disagree on it if two put it in opposite orders, each by more than any stated margin, and it's otherwise too close to tell if one is within that margin. Signs are counted likewise. A percentage is null where the mean size is within the margin. Agreement between methods doesn't show that they're right.", "quantities": [{"quantity": "the share of its energy that the projectile takes away, in %", "methods_and_checks": ["Each value is from one trajectory of a neutral atom into a slab at rest, by Born–Oppenheimer dynamics in VASP in the functional that is named. It hasn't been checked against measurements. The periodic cells are small, which can change what leaves and the damage. Such cells were tested against much larger ones with Ar, on a learned potential. Where either cell lost an atom off its top, both lost as many in about 70%. The counts of broken bonds differed by 28% of their mean. Bonds are judged by distance."], "members": [{"member": "Si(100)-(2×1), with one Br on each dimer atom", "note": "In r²SCAN: The He is reflected, and keeps 4.25 eV (17.0% of its energy). Nothing else leaves within 481 fs. No bond is left broken or new. Its own record lists a doubt.", "r²SCAN": 17.0}, {"member": "Si(100)-(2×1), with one Cl on each dimer atom", "note": "In r²SCAN: The He is reflected, and keeps 15.20 eV (60.8% of its energy). Nothing else leaves within 528 fs. No bond is left broken or new. Its own record lists a doubt.", "r²SCAN": 60.8}, {"member": "Si(100)-(2×1), with one F on each dimer atom", "note": "In r²SCAN: The He is reflected, and keeps 13.23 eV (52.9% of its energy). Nothing else leaves within 534 fs. No bond is left broken or new. Its own record lists a doubt.", "r²SCAN": 52.9}, {"member": "Si(100)-(2×1), with one H on each dimer atom", "note": "In r²SCAN: The He is reflected, and keeps 15.49 eV (62.0% of its energy). Nothing else leaves within 525 fs. No bond is left broken or new. Its own record lists a doubt.", "r²SCAN": 62.0}, {"member": "bare Si(100), with buckled dimers (p(2×2))", "note": "In r²SCAN: The He hasn't left by the end, when it's 2.0 Å beneath the host's top, with 0.4 eV of kinetic energy. Once relaxed it lies 2.0 Å beneath the host's top, 1.83 Å from the nearest Si. Nothing leaves within 454 fs. Once relaxed, the slab's remaining atoms are within 0.4 Å of their places, and no bond between them is broken or new. Its own record lists a doubt."}, {"member": "bare Si(100), with buckled dimers (p(2×2)), after adding 13.5 F per nm²", "note": "In r²SCAN: The He is reflected, and keeps 6.69 eV (26.7% of its energy). Nothing else leaves within 271 fs. Once relaxed, atoms of the slab that have moved by over 1 Å: 3 F (the deepest began 0.5 Å beneath the host's top), of which 1 took a like atom's place (1 with no change of bonds, as when a group turns). The furthest move is 2.75 Å. Bonds between its remaining atoms that are broken: none. New ones: none. That is only a rearrangement, within 0.2 eV of the untouched slab's energy.", "r²SCAN": 26.7}]}, {"quantity": "the projectile's greatest depth beneath the top layer of Si atoms, in Å", "methods_and_checks": ["Each value is from one trajectory of a neutral atom into a slab at rest, by Born–Oppenheimer dynamics in VASP in the functional that is named. It hasn't been checked against measurements. That layer's height is the one above which the slab at rest has about one such atom per 30 Å²."], "members": [{"member": "Si(100)-(2×1), with one Br on each dimer atom", "note": "Its highest Si, which is bonded to 3 Si and 1 Br, lies 0.0 Å above that layer, and its highest atom of any kind 2.1 Å. Its own record lists a doubt.", "r²SCAN": 2.85}, {"member": "Si(100)-(2×1), with one Cl on each dimer atom", "note": "Its highest Si, which is bonded to 3 Si and 1 Cl, lies 0.0 Å above that layer, and its highest atom of any kind 1.9 Å. Its own record lists a doubt.", "r²SCAN": 1.7}, {"member": "Si(100)-(2×1), with one F on each dimer atom", "note": "Its highest Si, which is bonded to 3 Si and 1 F, lies 0.0 Å above that layer, and its highest atom of any kind 1.5 Å. Its own record lists a doubt.", "r²SCAN": 3.15}, {"member": "Si(100)-(2×1), with one H on each dimer atom", "note": "Its highest Si, which is bonded to 3 Si and 1 H, lies 0.0 Å above that layer, and its highest atom of any kind 1.4 Å. Its own record lists a doubt.", "r²SCAN": 1.71}, {"member": "bare Si(100), with buckled dimers (p(2×2))", "note": "Its highest Si, which is bonded to 3 Si, lies 0.0 Å above that layer, and its highest atom of any kind 0.0 Å. Its own record lists a doubt.", "r²SCAN": 7.8}, {"member": "bare Si(100), with buckled dimers (p(2×2)), after adding 13.5 F per nm²", "note": "Its highest Si, which is bonded to 2 Si and 2 F, lies 0.2 Å above that layer, and its highest atom of any kind 1.2 Å.", "r²SCAN": 0.96}]}, {"quantity": "the greatest kinetic energy of any of the slab's atoms, in eV", "methods_and_checks": ["Each value is from one trajectory of a neutral atom into a slab at rest, by Born–Oppenheimer dynamics in VASP in the functional that is named. It hasn't been checked against measurements."], "members": [{"member": "Si(100)-(2×1), with one Br on each dimer atom", "note": "Its own record lists a doubt.", "r²SCAN": 7.06}, {"member": "Si(100)-(2×1), with one Cl on each dimer atom", "note": "Its own record lists a doubt.", "r²SCAN": 8.54}, {"member": "Si(100)-(2×1), with one F on each dimer atom", "note": "Its own record lists a doubt.", "r²SCAN": 9.03}, {"member": "Si(100)-(2×1), with one H on each dimer atom", "note": "Its own record lists a doubt.", "r²SCAN": 8.39}, {"member": "bare Si(100), with buckled dimers (p(2×2))", "note": "Its own record lists a doubt.", "r²SCAN": 3.42}, {"member": "bare Si(100), with buckled dimers (p(2×2)), after adding 13.5 F per nm²", "r²SCAN": 7.0}]}, {"quantity": "the potential energy at the step with the greatest force on the projectile, in eV", "methods_and_checks": ["Single points in VASP on structures from one r²SCAN trajectory for each member, counted from the slab at rest and the projectile far away. All the methods share those structures, and what an impact leaves is partly chance, so their agreement doesn't make a jump between members a trend. No such energy has been checked against a measurement."], "members": [{"member": "Si(100)-(2×1), with one Br on each dimer atom", "note": "Its own record lists a doubt.", "r²SCAN": 19.99, "r²SCAN+rVV10": 19.96, "PBEsol": 19.95, "RPBE": 20.61, "HSE06": 20.14}, {"member": "Si(100)-(2×1), with one Cl on each dimer atom", "note": "Its own record lists a doubt.", "r²SCAN": 22.03, "r²SCAN+rVV10": 22.0, "PBEsol": 21.92, "RPBE": 22.59}, {"member": "Si(100)-(2×1), with one F on each dimer atom", "note": "Its own record lists a doubt.", "r²SCAN": 21.73, "r²SCAN+rVV10": 21.69, "PBEsol": 21.5, "RPBE": 22.21}, {"member": "Si(100)-(2×1), with one H on each dimer atom", "note": "Its own record lists a doubt.", "r²SCAN": 21.87, "r²SCAN+rVV10": 21.84, "PBEsol": 21.76, "RPBE": 22.41}, {"member": "bare Si(100), with buckled dimers (p(2×2))", "note": "Its own record lists a doubt.", "r²SCAN": 16.94, "r²SCAN+rVV10": 16.88, "PBEsol": 16.31, "RPBE": 17.19, "HSE06": 17.11}, {"member": "bare Si(100), with buckled dimers (p(2×2)), after adding 13.5 F per nm²", "r²SCAN": 15.29, "r²SCAN+rVV10": 15.24, "PBEsol": 14.46, "RPBE": 15.32}], "agreement": {"margin": 0.2, "all methods": {"on_each_member's_sign": {"agree": 6, "disagree": 0}, "on_each_pair's_order": {"agree": 13, "disagree": 0, "too_close_to_tell": 2}}, "r²SCAN+rVV10 against r²SCAN": {"on_each_member's_sign": {"agree": 6, "disagree": 0}, "on_each_pair's_order": {"agree": 13, "disagree": 0, "too_close_to_tell": 2}, "mean_difference": -0.04, "mean_absolute_difference_as_percent_of_the_mean_size": 0.2, "mean_absolute_difference_in_changes_between_members_as_percent_of_their_mean_size": 0.4}, "PBEsol against r²SCAN": {"on_each_member's_sign": {"agree": 6, "disagree": 0}, "on_each_pair's_order": {"agree": 13, "disagree": 0, "too_close_to_tell": 2}, "mean_difference": -0.325, "mean_absolute_difference_as_percent_of_the_mean_size": 1.7, "mean_absolute_difference_in_changes_between_members_as_percent_of_their_mean_size": 11.2}, "RPBE against r²SCAN": {"on_each_member's_sign": {"agree": 6, "disagree": 0}, "on_each_pair's_order": {"agree": 13, "disagree": 0, "too_close_to_tell": 2}, "mean_difference": 0.413, "mean_absolute_difference_as_percent_of_the_mean_size": 2.1, "mean_absolute_difference_in_changes_between_members_as_percent_of_their_mean_size": 7.8}, "HSE06 against r²SCAN": {"on_each_member's_sign": {"agree": 2, "disagree": 0}, "on_each_pair's_order": {"agree": 1, "disagree": 0}, "mean_difference": 0.16, "mean_absolute_difference_as_percent_of_the_mean_size": 0.9, "mean_absolute_difference_in_changes_between_members_as_percent_of_their_mean_size": 0.7}}}, {"quantity": "the lasting energy of the relaxed slab and of all that left it, in eV", "methods_and_checks": ["Single points in VASP on structures from one r²SCAN trajectory for each member, counted from the slab at rest and the projectile far away. All the methods share those structures, and what an impact leaves is partly chance, so their agreement doesn't make a jump between members a trend. No such energy has been checked against a measurement. The periodic cells are small, which can change what leaves and the damage. Such cells were tested against much larger ones with Ar, on a learned potential. Where either cell lost an atom off its top, both lost as many in about 70%. The counts of broken bonds differed by 28% of their mean. Bonds are judged by distance."], "members": [{"member": "Si(100)-(2×1), with one Br on each dimer atom", "note": "No bond is left broken or new. Its own record lists a doubt."}, {"member": "Si(100)-(2×1), with one Cl on each dimer atom", "note": "No bond is left broken or new. Its own record lists a doubt."}, {"member": "Si(100)-(2×1), with one F on each dimer atom", "note": "No bond is left broken or new. Its own record lists a doubt."}, {"member": "Si(100)-(2×1), with one H on each dimer atom", "note": "No bond is left broken or new. Its own record lists a doubt."}, {"member": "bare Si(100), with buckled dimers (p(2×2))", "note": "One k-point couples the damage to its periodic images, so each method's value includes +0.12 eV, by which a shifted 2×2 mesh changes r²SCAN's on the same structures. Its own record lists a doubt.", "r²SCAN": 2.46, "r²SCAN+rVV10": 2.41, "PBEsol": 2.16, "RPBE": 2.62}, {"member": "bare Si(100), with buckled dimers (p(2×2)), after adding 13.5 F per nm²", "note": "One k-point couples the damage to its periodic images, so each method's value includes +0.01 eV, by which a shifted 2×2 mesh changes r²SCAN's on the same structures.", "r²SCAN": 0.17, "r²SCAN+rVV10": 0.17, "PBEsol": 0.15, "RPBE": 0.23}], "agreement": {"margin": 0.3, "all methods": {"on_each_member's_sign": {"agree": 1, "disagree": 0, "too_close_to_tell": 1}, "on_each_pair's_order": {"agree": 1, "disagree": 0}}, "r²SCAN+rVV10 against r²SCAN": {"on_each_member's_sign": {"agree": 1, "disagree": 0, "too_close_to_tell": 1}, "on_each_pair's_order": {"agree": 1, "disagree": 0}, "mean_difference": -0.025, "mean_absolute_difference_as_percent_of_the_mean_size": 1.9, "mean_absolute_difference_in_changes_between_members_as_percent_of_their_mean_size": 2.2}, "PBEsol against r²SCAN": {"on_each_member's_sign": {"agree": 1, "disagree": 0, "too_close_to_tell": 1}, "on_each_pair's_order": {"agree": 1, "disagree": 0}, "mean_difference": -0.16, "mean_absolute_difference_as_percent_of_the_mean_size": 12.2, "mean_absolute_difference_in_changes_between_members_as_percent_of_their_mean_size": 12.2}, "RPBE against r²SCAN": {"on_each_member's_sign": {"agree": 1, "disagree": 0, "too_close_to_tell": 1}, "on_each_pair's_order": {"agree": 1, "disagree": 0}, "mean_difference": 0.11, "mean_absolute_difference_as_percent_of_the_mean_size": 8.4, "mean_absolute_difference_in_changes_between_members_as_percent_of_their_mean_size": 4.4}}}]}